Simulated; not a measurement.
{"formula": "Ba4Ti2IrO10", "space_group": "Cmce", "property": "orbital make-up of the electronic states", "method": {"name": "r²SCAN, with Löwdin's projections of the states", "program": "our DFT code", "known_error": "In our tests on 61 crystals, our DFT code and VASP agreed within 0.05 eV on a centre and 1 point on a share nine times in ten, but another choice of orbitals often changes a share by 10 to 60% of itself, and typically moves a centre by 0.1 eV, or by 0.3 for an early metal's d and 0.7 for a metal's p."}, "notes": ["Our DFT code projects the states on free atoms' orbitals, made orthogonal by Löwdin's method, and our own script averages over energy, so counts and shares are approximate.", "A shell's centre is the mean energy of the middle 80% of its filled states, over all its element's atoms, and its marks are the means around their 10% and 90% points. Its count includes its share of the bonds, so a formally empty shell has one too.", "What a shell has below the lowest energy that is counted, as in the 2s bands of N, O and F, is left out, so its count can be short.", "Energies are from the valence-band top, and states are counted down to −12 eV, or −17 for Ba 5p. A shell may have gaps between its marks, so its centre is a mean and needn't be a level. Weight in a distant band can pull a mark far out, and the centre too.", "The shares of the highest filled and the lowest empty state are means over any states that are degenerate with them. Those within 0.3 eV can differ, since a flatter band nearby can outweigh that state.", "The rest of the states lies in shells that aren't named, such as most elements' outer s, or in no orbital, as between the atoms. Most metals' empty p shells aren't projected on, so their neighbours' counts and shares take in part of that weight.", "The empty d shell of Ba is projected on for the shares, and not for the counts.", "The d shell of Ba is wide enough to take in part of the neighbours' states, so its weight in the filled states can be too high.", "These states are calculated without spin–orbit coupling, which would split Ba 5p and Ir 5d.", "The remaining notes are on the crystal's structure and ground state.", "The magnetic orders were compared without spin–orbit coupling, which is strong on Ir, and can change which is lowest.", "r²SCAN can choose the wrong magnetic order, or give one to a crystal that really has none."], "caution": "The crystal's structure or ground state is in some doubt; see the notes after the results.", "structure": {"cell": {"a": 5.811, "b": 13.402, "c": 13.032}, "sites": [["Ba", "8f", 0, 0.0312, 0.3603], ["Ba", "8f", 0, 0.2368, 0.1059], ["Ti", "8f", 0, 0.1359, 0.8458], ["Ir", "4a", 0, 0, 0], ["O", "8e", 0.25, 0.3807, 0.25], ["O", "8f", 0, 0.0363, 0.1479], ["O", "8f", 0, 0.2307, 0.3471], ["O", "16g", 0.226, 0.1103, 0.9624]], "relaxed_in": "r²SCAN", "starting_structure": "a guess, made by putting other elements into another crystal's structure, and relaxing or resizing it with learned potentials"}, "values": {"filled_shells": {"Ba 5p": {"electrons_per_atom": 5.9, "centre_eV": -12.07, "lower_mark_eV": -12.4, "upper_mark_eV": -11.0}, "Ti 3d": {"electrons_per_atom": 2.0, "centre_eV": -4.17, "lower_mark_eV": -5.4, "upper_mark_eV": -2.7}, "Ir 5d": {"electrons_per_atom": 6.7, "centre_eV": -3.72, "lower_mark_eV": -6.1, "upper_mark_eV": -0.2}, "O 2p": {"electrons_per_atom": 5.0, "centre_eV": -3.4, "lower_mark_eV": -5.5, "upper_mark_eV": -1.8}}, "shares_within_0.3_eV_of_the_valence_band_top_percent": {"Ir 5d": 48, "O 2p": 43, "Ti 3d": 3, "Ba 5d": 3, "the rest": 3}, "shares_within_0.3_eV_of_the_conduction_band_bottom_percent": {"Ir 5d": 57, "O 2p": 34, "Ba 5d": 4, "Ti 3d": 2, "the rest": 2}, "shares_of_the_highest_filled_state_percent": {"Ir 5d": 50, "O 2p": 43, "Ba 5d": 3, "Ti 3d": 1, "the rest": 2}, "shares_of_the_lowest_empty_state_percent": {"Ir 5d": 56, "O 2p": 33, "Ba 5d": 7, "Ti 3d": 2, "the rest": 2}}, "ground_state": {"method": "r²SCAN", "program": "our DFT code", "energy_above_hull_meV_per_atom": 0, "magnetic_order": "antiferromagnetic"}, "notes_on_the_results": {"notes": ["The highest energy at which Ba 5p holds most of the states is −11.65 eV, and the next band begins 5.20 eV above that.", "The remaining notes are on the crystal's structure and ground state.", "The ground state's band edges weren't searched for again with spin–orbit coupling, so its gap with that may be too wide.", "Without a U, the gap in r²SCAN of a compound with moments on an open d shell can be several times too narrow."]}, "run_times": {"this_property": ["Our DFT code, r²SCAN single point with density of states, 2 runs (68 atoms, 36 k-points, 240-point k-mesh for the density of states, spin-polarised): 30 to 42 min each on 16 vCPUs (AMD EPYC).", "Of these, the runs added for the analysis of the shells (methods run: r²SCAN) used 11 vCPU-hours.", "Of these, the runs added for the analysis of the band edges (methods run: r²SCAN) used 8.1 vCPU-hours.", "A calculation may also rest on runs that weren't added for it."]}}